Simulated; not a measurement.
{"series": "Paramagnetic pairs with C on a site of Si in 3C-SiC, at the charge 0", "what_changes": "its partner (a small v is a vacancy)", "about": "These values are gathered from the members' own records, and the series may have further members that aren't given here. A pair of members is compared in the methods that have both. The methods disagree on it if two put it in opposite orders, each by more than any stated margin, and it's otherwise too close to tell if one is within that margin. Signs are counted likewise. A percentage is null where the mean size is within the margin. Agreement between methods doesn't show that they're right.", "quantities": [{"quantity": "the principal hyperfine coupling of ¹³C, for the shell and along the axis where it's largest in HSE06, in MHz", "methods_and_checks": ["These are calculated by DFT in VASP, in HSE06, a dielectric-dependent PBE0, r²SCAN and PBEsol, all at HSE06's static structure, with no spin–orbit coupling. Even in the hybrids, a small isotropic part can be off by tens of per cent or more for that reason, as each record's tests on radicals show. Each cell has one k-point. For the same spin density a coupling goes as 1/S. Against measured couplings, HSE06's median error in size was 7% for nuclei other than transition-metal guests' own, which passed our check, and 39% for those, which missed it: d³ and d⁵ ions were too small, and the d⁷ and d⁸ ions of Co, Ni and Cu too large."], "members": [{"member": "Al_Si, S = 1/2", "note": "its own record has a further note", "HSE06": 139.0, "DD-PBE0": 121.0, "r²SCAN": 147.0}, {"member": "B_Si, S = 1/2", "note": "its own record has a further note", "HSE06": 220.0, "DD-PBE0": 208.0, "r²SCAN": 276.0}, {"member": "H_i, S = 1/2", "note": "its own record has a further note", "HSE06": 190.0, "DD-PBE0": 166.0, "r²SCAN": 234.0}, {"member": "N_C, S = 1/2", "note": "its own record has a further note", "HSE06": 172.0, "DD-PBE0": 145.0, "r²SCAN": 219.0}]}, {"quantity": "the principal hyperfine coupling of ²⁹Si, for the shell and along the axis where it's largest in HSE06, in MHz", "methods_and_checks": ["These are calculated by DFT in VASP, in HSE06, a dielectric-dependent PBE0, r²SCAN and PBEsol, all at HSE06's static structure, with no spin–orbit coupling. Even in the hybrids, a small isotropic part can be off by tens of per cent or more for that reason, as each record's tests on radicals show. Each cell has one k-point. For the same spin density a coupling goes as 1/S. Against measured couplings, HSE06's median error in size was 7% for nuclei other than transition-metal guests' own, which passed our check, and 39% for those, which missed it: d³ and d⁵ ions were too small, and the d⁷ and d⁸ ions of Co, Ni and Cu too large."], "members": [{"member": "Al_Si, S = 1/2", "note": "its own record has a further note", "HSE06": 26.8, "DD-PBE0": 23.2, "r²SCAN": 24.2}, {"member": "B_Si, S = 1/2", "note": "its own record has a further note", "HSE06": 32.2, "DD-PBE0": 29.1, "r²SCAN": 32.0}, {"member": "H_i, S = 1/2", "note": "its own record has a further note", "HSE06": -52.8, "DD-PBE0": -48.7, "r²SCAN": -52.5}, {"member": "N_C, S = 1/2", "note": "its own record has a further note", "HSE06": -52.5, "DD-PBE0": -45.7, "r²SCAN": -51.8}]}]}